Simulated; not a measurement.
{"formula": "Y2Rh2CuSi3", "space_group": "Amm2", "property": "Bader charges", "method": {"name": "r²SCAN, with Bader's analysis of the density", "program": "our DFT code", "known_error": "In our tests on over 100 crystals, our DFT code's and VASP's mean charges of an element differed by 0.01 e in the median, and by about 0.3 e at most, in perchlorates, where our DFT code's match a calculation with all the electrons."}, "notes": ["Sites are numbered by element in the order of the structure's list, and are given only where an element's atoms differ by 0.05 e or more.", "A Bader charge is not an oxidation state: in a salt it's usually smaller, and in an alloy it also counts how the atoms share the space.", "Our own script averages the atoms' charges, and gives any maximum of the density on a bond between two like atoms of a non-metal or metalloid to those atoms.", "Electrons between the atoms, as in an electride, count as an atom's unless the density has a maximum there."], "values": {"mean_charges_e": {"Y": 1.75, "Rh": -1.08, "Cu": -0.88, "Si": -0.16}, "charges_of_unlike_sites_e": {"Si1": 0.23, "Si2": 0.23, "Si3": -0.94}, "mean_basin_volumes_Å3": {"Y": 15.1, "Rh": 18.9, "Cu": 18.6, "Si": 16.8}}, "structure": {"cell": {"a": 4.041, "b": 4.026, "c": 16.835}, "sites": [["Y", "2a", 0, 0, 0], ["Y", "2b", 0.5, 0, 0.2058], ["Rh", "2a", 0, 0, 0.3529], ["Rh", "2b", 0.5, 0, 0.8522], ["Cu", "2a", 0, 0, 0.6365], ["Si", "2a", 0, 0, 0.7755], ["Si", "2b", 0.5, 0, 0.4284], ["Si", "2b", 0.5, 0, 0.5709]], "relaxed_in": "r²SCAN", "starting_structure": "a guess, made by putting other elements into another crystal's structure, and relaxing or resizing it with learned potentials"}, "ground_state": {"method": "r²SCAN", "program": "our DFT code", "energy_above_hull_meV_per_atom": 0, "magnetic_order": "none"}, "run_times": {"this_property": ["Our DFT code, r²SCAN single point with Bader charges (8 atoms, 576 k-points): 56 s on 4 vCPUs (AMD EPYC)."]}}